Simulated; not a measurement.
{"material": "perovskite BaTiO₃, stress-free", "wanted": "its energy against competing phases", "series": ["perovskite ATiO₃, stress-free: A changes", "perovskite BaMO₃, stress-free: M changes"], "method": "Plane-wave PAW DFT in VASP 6.6.1 (a patched build, r10), at 0 K and without spin, in a neutral periodic cell, Ba₄Ti₄O₁₂. It has a cutoff of 600 eV, mostly the GW potentials, a correction for Pulay stress, and 16 k-points, moved a quarter of a step off Γ. The learned potential PET-MAD searched for distortions from 34 shaken starts, and PBEsol relaxed its lowest 3 minima and went on from the lowest. Each functional relaxed the atoms and the lattice itself, and went on downhill wherever a vibration at Γ was unstable, alone or with a strain, whose stiffness was taken from the learned potential. So only distortions with this cell's period were tried. Each other phase has its own search and relaxations, in a cell and on a k-mesh of its own. The ilmenite-type, 4H hexagonal and defect-pyrochlore cells had no test of their vibrations in DFT. HSE06's energies are for the r²SCAN+rVV10 structures, as PBEsol's on a fine k-mesh plus the hybrid's change from it on a coarse one.", "definitions": "A formula unit is that of the undoped host, BaTiO₃, with its share of any added or missing atoms. Energies have no zero-point or thermal part, and no surfaces. A cell's framework is the bonds of the cations on Ti's sites, up to 1.3 times each one's mean length. The cell counts as its phase while it keeps most of the ideal framework's bonds, gains few others, and keeps roughly its shape, so it may be tilted, distorted, or rebuilt around a dopant. Coordinations are Hoppe's effective ones.", "known_errors": ["These energies have no check against measurements for such oxides.", "In four cases, finer k-meshes moved these energies by up to 1.5 meV per formula unit (6% of that difference), and HSE06's by up to 4 meV (1% of that one).", "The learned potential slightly favours polar forms. Of the first 135 cells that were searched again from another seed, two ended lower, by 1 and 4 meV per formula unit. "], "doubts": ["Some of these results are doubtful; see the notes after them."], "the ilmenite-type phase's energy over the perovskite one's, in meV per formula unit": {"r²SCAN+rVV10": 777.3, "PBEsol": 679.5, "LDA": 748.2, "HSE06": 615.4, "methods_agree_on_the_sign": "yes"}, "the 4H hexagonal phase's energy over the perovskite one's, in meV per formula unit": {"r²SCAN+rVV10": 182.6, "PBEsol": 191.4, "LDA": 245.5, "HSE06": 112.7, "methods_agree_on_the_sign": "yes"}, "the defect-pyrochlore phase's energy over the perovskite one's, in meV per formula unit": {"r²SCAN+rVV10": 1857.4, "PBEsol": 1739.5, "LDA": 1794.6, "HSE06": 1707.7, "methods_agree_on_the_sign": "yes"}, "each_phase_in_r²SCAN+rVV10": {"perovskite": {"space_group": "R3m", "a_b_c_A": [4.005, 4.005, 4.007], "volume_per_formula_unit_A3": 64.27, "mean_bond_A_and_coordination": {"Ba": [2.829, 11.9], "Ti": [1.952, 5.1]}, "framework's_bonds": {"ideal": 24, "lost": 0, "new": 0}, "largest_shift_from_an_ideal_site_A": 0.19, "HSE06_gap_eV": 3.87}, "ilmenite-type": {"space_group": "R-3", "a_b_c_A": [5.419, 5.419, 16.753], "volume_per_formula_unit_A3": 71.0, "mean_bond_A_and_coordination": {"Ba": [2.724, 7.2], "Ti": [1.967, 5.7]}, "framework's_bonds": {"ideal": 12, "lost": 0, "new": 0}, "largest_shift_from_an_ideal_site_A": 0.37, "HSE06_gap_eV": 5.28}, "4H hexagonal": {"space_group": "P2_1", "a_b_c_A": [5.76, 5.738, 9.454], "volume_per_formula_unit_A3": 67.6, "mean_bond_A_and_coordination": {"Ba": [2.901, 11.8], "Ti": [1.951, 5.6]}, "framework's_bonds": {"ideal": 24, "lost": 0, "new": 0}, "largest_shift_from_an_ideal_site_A": 0.13, "HSE06_gap_eV": 3.61}, "defect-pyrochlore": {"space_group": "Cc", "a_b_c_A": [10.403, 10.403, 10.407], "volume_per_formula_unit_A3": 70.39, "mean_bond_A_and_coordination": {"Ba": [2.627, 6.0], "Ti": [1.975, 6.0]}, "framework's_bonds": {"ideal": 24, "lost": 0, "new": 0}, "largest_shift_from_an_ideal_site_A": 0.09, "HSE06_gap_eV": 0.89}}, "notes_on_the_results": {"doubts": ["From some starts the learned potential relaxed the defect-pyrochlore cell into another structure, which it put about 1003 meV per formula unit lower, so that cell is probably only metastable."]}, "run_times": ["a search with the learned potential PET-MAD, 4 runs (10 to 20 atoms): 35 to 110 s each on 16 vCPUs (AMD EPYC).", "PBEsol permittivity and Born charges by perturbation theory in Quantum ESPRESSO (20 atoms): 1,729 s on 16 vCPUs (AMD EPYC).", "PBEsol forces on displaced atoms in Quantum ESPRESSO, 3 runs (20 atoms): 697 to 760 s each on 16 vCPUs (AMD EPYC).", "a relaxation with the learned potential PET-MAD (20 atoms): 66 s on 8 vCPUs (Intel Xeon)."]}